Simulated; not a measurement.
{"series": "N at the Σ17 (530)[001] symmetric tilt boundary of bcc metals", "what_changes": "the host", "about": "These values are gathered from the members' own records, and the series may have further members that aren't given here. A pair of members is compared in the methods that have both. The methods disagree on it if two put it in opposite orders, each by more than any stated margin, and it's otherwise too close to tell if one is within that margin. Signs are counted likewise. A percentage is null where the mean size is within the margin. Agreement between methods doesn't show that they're right.", "quantities": [{"quantity": "segregation energy, in eV: the guest's lowest form at the boundary less its lowest in the bulk, so negative where it's bound", "methods_and_checks": ["r²SCAN relaxations, from a learned potential's search, with the other methods as single points on those structures, scaled to their own lattices. They're at 0 K, with one guest in a small periodic cell. In our tests on 14 cases in metals, twice the area moved the lowest segregation energy by 0.04 eV on average (6% of the mean size, and at most 0.20 eV), and the change in the work of separation by 0.05 eV on average (5% of the mean size, and at most 0.39 eV). Harder searches on other potentials found a form over 0.05 eV lower, in the bulk or at the boundary, in none of 40 random cases, and on the faces in 1 of 40. This sort missed its lab check, of segregation energies in metals. Differences between guests' enthalpies in one metal were off by 0.43 eV, or 139% of their measured size. The median of three of our higher-energy boundaries stood for a polycrystal. Ours is the lowest site's energy at 0 K, while a measurement is made hot, and averages over many sites."], "members": [{"member": "Mo", "r²SCAN": -1.95, "PBEsol": -1.89, "RPBE": -1.79}, {"member": "W", "r²SCAN": -2.59, "PBEsol": -2.49, "RPBE": -2.37}], "agreement": {"margin": 0.05, "all methods": {"on_each_member's_sign": {"agree": 2, "disagree": 0}, "on_each_pair's_order": {"agree": 1, "disagree": 0}}, "PBEsol against r²SCAN": {"on_each_member's_sign": {"agree": 2, "disagree": 0}, "on_each_pair's_order": {"agree": 1, "disagree": 0}, "mean_difference": 0.08, "mean_absolute_difference_as_percent_of_the_mean_size": 3.5, "mean_absolute_difference_in_changes_between_members_as_percent_of_their_mean_size": 6.2}, "RPBE against r²SCAN": {"on_each_member's_sign": {"agree": 2, "disagree": 0}, "on_each_pair's_order": {"agree": 1, "disagree": 0}, "mean_difference": 0.19, "mean_absolute_difference_as_percent_of_the_mean_size": 8.4, "mean_absolute_difference_in_changes_between_members_as_percent_of_their_mean_size": 9.4}}}, {"quantity": "change in the ideal work of separation, in eV for each guest, when the boundary is parted into two free faces, with the guest in its lowest form on or just under either face", "methods_and_checks": ["r²SCAN relaxations, from a learned potential's search, with the other methods as single points on those structures, scaled to their own lattices. They're at 0 K, with one guest in a small periodic cell. In our tests on 14 cases in metals, twice the area moved the lowest segregation energy by 0.04 eV on average (6% of the mean size, and at most 0.20 eV), and the change in the work of separation by 0.05 eV on average (5% of the mean size, and at most 0.39 eV). Harder searches on other potentials found a form over 0.05 eV lower, in the bulk or at the boundary, in none of 40 random cases, and on the faces in 1 of 40. This sort passed its lab check, of the sign of a guest's effect on cohesion in metals. Most of those measurements are loose, and the size of the change is unchecked."], "members": [{"member": "Mo", "r²SCAN": -0.81, "PBEsol": -0.81, "RPBE": -0.82}, {"member": "W", "r²SCAN": -1.28, "PBEsol": -1.15, "RPBE": -1.41}], "agreement": {"margin": 0.05, "all methods": {"on_each_member's_sign": {"agree": 2, "disagree": 0}, "on_each_pair's_order": {"agree": 1, "disagree": 0}}, "PBEsol against r²SCAN": {"on_each_member's_sign": {"agree": 2, "disagree": 0}, "on_each_pair's_order": {"agree": 1, "disagree": 0}, "mean_difference": 0.065, "mean_absolute_difference_as_percent_of_the_mean_size": 6.2, "mean_absolute_difference_in_changes_between_members_as_percent_of_their_mean_size": 27.7}, "RPBE against r²SCAN": {"on_each_member's_sign": {"agree": 2, "disagree": 0}, "on_each_pair's_order": {"agree": 1, "disagree": 0}, "mean_difference": -0.07, "mean_absolute_difference_as_percent_of_the_mean_size": 6.7, "mean_absolute_difference_in_changes_between_members_as_percent_of_their_mean_size": 25.5}}}]}